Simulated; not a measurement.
{"property": "local vibrational modes of a defect", "host": "4H-SiC", "formula": "SiC", "defect": "an interstitial C", "symbol": "C_i", "charge": "0", "space_group_of_the_host": "P6_3mc", "series": ["Local modes of an interstitial atom in 4H-SiC", "Local modes of C_i in 4H-SiC, by charge", "Local modes of C_i(0) across hosts"], "method": "Every value is calculated by DFT, and not measured, in the plane-wave PAW program VASP 6.6.1, and is in the meta-GGA r²SCAN unless it's under another method's name. The cell has 96 sites, on the lattice of r²SCAN in our DFT code, with one mean-value k-point, a cutoff of 500 eV and the PAW files C_GW_new and Si. Each run began with a rough one in PBEsol. The form and spin that it starts from were the lowest at this charge in HSE06, in a search of many sites, shapes and spins in our DFT code, on an earlier build, in which this charge is stable for some Fermi levels. That leaves out states whose carrier spreads into the host's bands. Such a search misses a lower form in about 4% of cases. r²SCAN relaxed that start, and moved the light atom (C#1) by ±0.02 Å along three axes. The other force constants began as the perfect supercell's in r²SCAN, with guessed springs for new bonds. Those that a local mode needs were then calculated, by further moves along it, until at least 95% of it lay along calculated moves. That analysis is by our own code. To compare methods, the screened hybrid HSE06 and the GGAs PBEsol and RPBE were each set to relax the defect in that cell, and to move it there along the highest of those modes, up to three (only the highest of a degenerate set), allowing for a small change in their shape. All keep that one lattice. Each method's own would change its values. There is no dispersion term, spin–orbit coupling, temperature or zero-point expansion of the lattice.", "lab_check": "For modes of heavier atoms, r²SCAN passed a check against 45 measured lines in semiconductors, with none in an oxide. It found no mode for one. Its harmonic values of the rest were 2.0% off on average and 9% at worst, and its changes between defects in one host were 8% off, with the right sign in 269 of the 270 that were over 3%. HSE06 was about 2% off, and PBEsol and RPBE 3 to 4% too low. Over both H and heavier atoms, 45 isotope shifts were 4.6% off. Most of the measured lines were read in abstracts, reviews and tables, and no mode in a gap of the host's bands was among them.", "known_error": "In 95 defects in oxides, nitrides and other crystals with wide gaps, a cell of about twice this size changed local modes by 0.5% on average and 2.6% at most, but for one that relaxed otherwise. A 2×2×2 k-mesh changed those of about 120 defects by 0.2% on average and 3% at most. Harder PAW files at 950 eV changed 115 defects' modes by 0.5% on average and 7% at most. Moving every atom changed three defects' by at most 0.2%. A mode near a band's edge can count as local in one cell and not in another, and one can be missed if it's weakly localised, above all in a gap, or if it lies mostly on a displaced neighbour. Under 1,000 cm⁻¹ HSE06's values, which come from its forces, are now and then rough. ", "definitions": "A local mode here lies outside the perfect crystal's phonon bands (over 1% above their top, or in a gap and 2.5% clear of them), and has at least 30% of its kinetic energy on the light atoms and their neighbours. The defect's other atoms may have modes of their own, which are given apart, and only where they were calculated and lie over 2% above the bands. The point group is that of the atoms within about 3 Å of the defect, to 0.05 Å. Modes that it makes degenerate are given as one, at their mean, since the cell's shape and its k-points can split them, and can lower the point group too. Wavenumbers are harmonic unless they're called anharmonic, and are for each element's commonest isotope. Whether a mode shows in infrared absorption or Raman scattering isn't calculated. A light atom's force constants and own wavenumbers are with every other atom held, along its three principal axes, and aren't lines of a spectrum. Its quartiles are those of the wavenumbers among which its kinetic energy along that axis is shared once all atoms move. Inside the host's bands these are rough, since they rest mostly on the perfect crystal's force constants, and are no sharp lines. A small v is a vacancy.", "notes": ["In the search another spin lay within about 0.1 eV, so its spin is undecided."], "structure_in_r²SCAN": {"shape": "One C lies 0.70 Å from a 4-fold site of C, with 1 C at 1.36 Å and 2 Si at 1.77 Å. Of the host's other atoms, these have drawn apart: Si–C from 1.88 to 2.59 Å and Si–C from 1.88 to 2.57 Å.", "point_group": "Cs", "atoms_Å": {"C#1": "0.000 0.000 0.000", "C#2": "-1.004 0.570 -0.722", "Si#3": "1.234 1.207 0.407", "Si#4": "-0.432 -1.673 0.405", "Si#5": "-0.638 0.362 -2.448", "Si#6": "-2.283 1.313 0.265"}, "largest_force_left_eV/Å": 0.006}, "electrons_in_r²SCAN": {"net_spin_μB": 2, "moments_in_the_atoms'_spheres_μB": {"C#1": 0.42, "C#2": 0.39}, "least_gap_within_one_spin_at_the_k_point_eV": 1.62, "energies_of_other_net_spins_above_it_unrelaxed_eV": {"0 μB, with every electron paired (opposed spins weren't tried, and may lie lower)": 0.75, "4 μB": 3.0}}, "top_of_the_host's_phonon_bands_in_r²SCAN": "956 cm⁻¹, from the force constants of a perfect cell of 160 sites. Those lack the long-range field of the longest longitudinal optical waves, which may lie higher, or in a gap. Without that field a gap among the optical bands can also close, and a mode in it then isn't listed.", "local_modes": [{"r²SCAN_wavenumber_cm⁻¹": 1471, "degeneracy": 1, "lies": "54% above the host's phonon bands", "motion": "It mainly stretches C#2–C#1.", "shares_of_its_kinetic_energy": {"C#2": 0.52, "C#1": 0.48}, "moves_for_a_longest_of_1": {"C#1": "0.71 -0.40 0.50", "C#2": "-0.76 0.43 -0.49"}, "changes_of_bonds_with_those_moves": {"C#1–C#2": 1.96, "C#1–Si#3": -0.36, "C#1–Si#4": -0.33}, "direction_of_C#1's_move": "58° from the c axis", "isotopes_in_r²SCAN": [{"change": "¹³C in place of ¹²C at C#1", "wavenumber_cm⁻¹": 1444, "shift_cm⁻¹": -27.1}, {"change": "¹³C in place of ¹²C at C#2", "wavenumber_cm⁻¹": 1441, "shift_cm⁻¹": -29.5}], "by_method_cm⁻¹": {"r²SCAN": 1471, "HSE06": 1494, "PBEsol": 1467, "RPBE": 1456}, "methods'_range_as_%_of_their_mean": 2.6}, {"r²SCAN_wavenumber_cm⁻¹": 1040, "degeneracy": 1, "lies": "9% above the host's phonon bands", "motion": "C#1 moves to and fro between Si#3 and Si#4, lengthening one distance as it shortens the other: an asymmetric stretch.", "shares_of_its_kinetic_energy": {"C#1": 0.76, "Si#3": 0.1, "Si#4": 0.1}, "moves_for_a_longest_of_1": {"C#1": "-0.50 -0.87 0.00", "C#2": "-0.05 -0.01 0.04", "Si#3": "0.15 0.17 0.05", "Si#4": "0.07 0.22 -0.04"}, "changes_of_bonds_with_those_moves": {"C#1–Si#3": 1.17, "C#1–Si#4": -1.17}, "direction_of_C#1's_move": "90° from the c axis", "isotopes_in_r²SCAN": [{"change": "¹³C in place of ¹²C at C#1", "wavenumber_cm⁻¹": 1009, "shift_cm⁻¹": -30.9}], "by_method_cm⁻¹": {"r²SCAN": 1040, "HSE06": 1038, "PBEsol": 1004, "RPBE": 1016}, "methods'_range_as_%_of_their_mean": 3.5}, {"r²SCAN_wavenumber_cm⁻¹": 1033, "degeneracy": 1, "lies": "8% above the host's phonon bands", "motion": "It's mostly a motion of other atoms, with under a tenth of its kinetic energy on C#1.", "shares_of_its_kinetic_energy": {"C#2": 0.76, "Si#5": 0.1, "Si#6": 0.1}, "moves_for_a_longest_of_1": {"C#1": "-0.03 0.08 0.00", "C#2": "-0.46 0.27 0.85", "Si#5": "0.05 -0.03 -0.23", "Si#6": "0.16 -0.09 -0.14"}, "isotopes_in_r²SCAN": [{"change": "¹³C in place of ¹²C at C#2", "wavenumber_cm⁻¹": 1002, "shift_cm⁻¹": -30.6}], "by_method_cm⁻¹": {"r²SCAN": 1033, "HSE06": 1034, "PBEsol": 993, "RPBE": 1006}, "methods'_range_as_%_of_their_mean": 4.0}, {"r²SCAN_wavenumber_cm⁻¹": 658, "degeneracy": 1, "lies": "in the gap between the host's phonon bands, from 627 to 740 cm⁻¹", "shares_of_its_kinetic_energy": {"C#1": 0.17, "C#2": 0.15, "Si#3": 0.13, "Si#4": 0.13, "Si#5": 0.1, "Si#6": 0.09}, "moves_for_a_longest_of_1": {"C#1": "-0.68 0.40 -0.61", "C#2": "-0.71 0.35 -0.54", "Si#3": "0.45 0.33 0.17", "Si#4": "-0.06 -0.55 0.17", "Si#5": "-0.01 0.02 0.51", "Si#6": "0.37 -0.20 -0.22"}, "changes_of_bonds_with_those_moves": {"C#1–Si#3": 0.91, "C#1–Si#4": 0.92}, "isotopes_in_r²SCAN": [{"change": "¹³C in place of ¹²C at C#1", "wavenumber_cm⁻¹": 654, "shift_cm⁻¹": -4.3}]}], "light_atoms_in_r²SCAN": [{"atom": "C#1", "neighbours_Å": {"C#2": 1.361, "Si#3": 1.774, "Si#4": 1.774}, "principal_axes": [{"axis": "0.75 -0.40 0.53", "force_constant_eV/Å²": 51.8, "own_wavenumber_cm⁻¹": 1084, "quartiles_cm⁻¹": [440, 800, 1470]}, {"axis": "0.48 0.88 -0.01", "force_constant_eV/Å²": 38.3, "own_wavenumber_cm⁻¹": 932, "quartiles_cm⁻¹": [1040, 1040, 1040]}, {"axis": "-0.46 0.26 0.85", "force_constant_eV/Å²": 4.95, "own_wavenumber_cm⁻¹": 335, "quartiles_cm⁻¹": [230, 280, 360]}]}], "bonds_by_method_Å": {"C#1–C#2": {"r²SCAN": 1.361, "HSE06": 1.359, "PBEsol": 1.357, "RPBE": 1.363}}, "host_crystal": {"primitive_cell_Å": ["3.0779 0.0000 0.0000", "-1.5390 2.6655 0.0000", "0.0000 0.0000 10.0772"], "supercell_matrices": {"96 sites": [[4, 2, 0], [-2, 2, 0], [1, 2, 1]]}}, "run_times": ["r²SCAN relaxation, force constants and local modes, in VASP, in the small cell (97 atoms): 2,246 s on 16 vCPUs (AMD EPYC).", "HSE06 relaxation and displacements, in VASP, in the small cell (97 atoms): 2,182 s on 32 vCPUs (Intel Xeon).", "PBEsol relaxation and displacements, in VASP, in the small cell (97 atoms): 678 s on 16 vCPUs (AMD EPYC).", "RPBE relaxation and displacements, in VASP, in the small cell (97 atoms): 702 s on 16 vCPUs (AMD EPYC).", "r²SCAN single point at another spin, in VASP, in the small cell, 2 runs (97 atoms): 88 to 140 s each on 16 vCPUs (AMD EPYC)."]}